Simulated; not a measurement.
{"formula": "FrSr2Ta3O10", "space_group": "P4/mmm", "property": "effective masses", "method": {"name": "r²SCAN without spin–orbit coupling or phonons, as the bare bands' conductivity masses, averaged over each edge's carriers at 300 K", "program": "The DFT code and BoltzTraP2 26.3.1", "known_error": "In our tests against HSE06 with spin–orbit coupling, r²SCAN's mean masses were 8% off for the electrons of 12 semiconductors and 13% off for the holes of nine, which were mostly too light."}, "notes": ["A carrier's mass is the harmonic mean over directions.", "The distance to the next band is the least at one k-point, among the states within 0.1 eV of the edge.", "Spin–orbit coupling on its heavy atoms can change the masses markedly.", "Values are capped at 50 mₑ. A heavier mass is only rough, and the interpolation's noise can make it far too light.", "The remaining notes are on the crystal's structure and ground state.", "Nearly all the compounds of Fr from which the hull is built are copies of like elements' compounds, so a missing competing phase is likelier than usual.", "The gap in r²SCAN is typically 20 to 30% too narrow, by our tests."], "structure": {"cell": {"a": 3.94, "c": 15.601}, "sites": [["Fr", "1a", 0, 0, 0], ["Sr", "2g", 0, 0, 0.357], ["Ta", "1d", 0.5, 0.5, 0.5], ["Ta", "2h", 0.5, 0.5, 0.2214], ["O", "2e", 0, 0.5, 0.5], ["O", "2h", 0.5, 0.5, 0.1079], ["O", "2h", 0.5, 0.5, 0.3748], ["O", "4i", 0, 0.5, 0.2474]], "relaxed_in": "r²SCAN", "starting_structure": "a guess, made by putting other elements into another crystal's structure, with its cell estimated from like compounds, by learned potentials and a fit to DFT's volumes"}, "values": {"electron_mass_mₑ": 0.45, "electron_masses_by_direction_mₑ": {"in the ab plane": 0.3, "along c": "over 50"}, "electron_density_of_states_mass_mₑ": 0.87, "effective_density_of_conduction_states_at_300_K_per_cm3": 2e+19, "conduction_bottom_at": "Γ", "distance_to_the_next_conduction_band_eV": 0.72, "hole_mass_mₑ": 2.7, "hole_masses_by_direction_mₑ": {"in the ab plane": 2.3, "along c": 4.2}, "hole_density_of_states_mass_mₑ": 5.8, "effective_density_of_valence_states_at_300_K_per_cm3": 3.5e+20, "valence_top_at": "A", "distance_to_the_next_valence_band_eV": 0.0}, "ground_state": {"method": "r²SCAN", "program": "dft", "energy_above_hull_meV_per_atom": 0, "magnetic_order": "none"}, "notes_on_the_results": {"notes": ["Electrons, whose edge lies at Γ: 0.30 mₑ in the ab plane and over 100000 along c, with a harmonic mean of 0.45. Their density-of-states mass, with all bands and valleys, is 0.87 mₑ. At the edge's own wavevector, the next band lies 0.74 eV higher. Among the states within 0.1 eV of the edge, that vertical distance falls to about 0.72 eV.", "Two bands meet at the valence top, to within 5 meV."]}, "run_times": {"this_property": ["r²SCAN single point with band energies (16 atoms, 32 k-points, bands at 40 k-points): 17 s on 4 vCPUs (AMD EPYC).", "r²SCAN single point with band energies, 5 runs (16 atoms, 32 k-points): from 10 s (bands at 93 k-points) to 22 s (bands at 320 k-points) on 16 vCPUs (AMD EPYC), summing to 93 s.", "BoltzTraP2, band interpolation and Boltzmann transport (16 atoms, 7 bands, 527 irreducible k-points): 14 s on 4 vCPUs (AMD EPYC).", "Together these used 27 vCPU-minutes."]}}